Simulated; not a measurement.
{"material": "P4₂/mnm MgF₂(100) on P4/nmm LaOBr(001)", "family": "junctions of semiconductors and insulators", "design": {"substrate": "LaOBr", "film": "MgF2", "fit": 1}, "method": "One abrupt interface between two stoichiometric slabs in vacuum, at 0 K, with the film strained to the substrate. Indices are on the axes of each space group's standard setting. Each crystal was relaxed beforehand in r²SCAN+rVV10 in VASP. The learned potential PET-MAD ranked its faces and endings, and with D3 chose the arrangement, and but for magnetic metals and some other magnets set the film's thinning and inner displacements and each slab's far face, which DFT holds as they are. r²SCAN+rVV10 in our DFT code (PAW, 480 eV, dipole correction) relaxed up to 6 Å on each side of the interface, and the same atoms of each slab alone, for up to three pairs of endings. The values are those of the pair with the highest work of separation less the cost of its two cuts, which is the potential's less what the bare slabs gain in DFT. Band edges are those of the unstrained bulk crystals in HSE06, plus any spin–orbit shift from r²SCAN in VASP, lined up by the atoms' potentials in each slab's middle, and followed to the interface along any field there.", "check_against_measurements": {"summary": "The valence offsets were compared with published measurements on 103 pairs, whatever face was measured, and the conduction offsets on 40, many of them derived from measured gaps. They were 0.91 and 0.93 eV off (root mean square). Half of the valence offsets were within 0.38 eV, but 19 missed by over 1 eV, and the worst by 3.9 eV. Sorted afterwards, those with a face that is said to be made neutral by a partly filled plane, or with a warning of a field, did no better than predicting no change, and those with a gap of over 6 eV were about 1.2 eV off. The work and the dipole are unchecked. About a fifth of the library was added after this comparison: most of its magnets, ordered alloys and semimetals, every crystal of over 24 atoms, and those with Pr, Nd or a noble gas.", "properties": {"valence offset": {"bar": "missed, with a mean error in a change of 0.92 eV, against a bar of 0.35 and 1.76 for predicting no change", "least_change_taken_as_resolved": "0.95 eV"}, "conduction offset": {"bar": "missed, with a mean error in a change of 0.70 eV, against a bar of 0.35 and 1.42 for predicting no change", "least_change_taken_as_resolved": "0.95 eV"}}}, "warnings": ["Nothing tests how far the two crystals would react in time, or whether this interface could be grown. Other faces, endings or oxygen contents can give very different values."], "substrate": {"formula": "LaOBr", "space_group": "P4/nmm", "lattice_lengths_A": [4.143, 4.143, 7.401], "face": "(001)", "cells_in_the_ending": 1, "outer_planes_before_relaxing": "Br, La at 1.5 Å, O₂ at 2.7 Å", "on_the_relaxed_bare_face": "each element's outermost atom lies at a depth of 0.0 Å for Br, 1.6 Å for La and 2.8 Å for O", "hse06_gap_eV": 5.02, "r2scan_rvv10_gap_without_spin_orbit_coupling_eV": 4.18, "spin_orbit_coupling_included": true, "bare_ionisation_energy_eV": 7.65, "bare_electron_affinity_eV": 2.63}, "film": {"formula": "MgF2", "space_group": "P4_2/mnm", "lattice_lengths_A": [4.586, 4.586, 3.027], "face": "(100)", "cells_in_the_ending": 1, "outer_planes_before_relaxing": "F, Mg at 0.9 Å, F at 1.8 Å, F at 2.3 Å", "on_the_relaxed_bare_face": "each element's outermost atom lies at a depth of 0.0 Å for F and 0.9 Å for Mg", "note": "The lattice lengths are the unstrained crystal's, and the bare levels the strained film's.", "hse06_gap_eV": 9.63, "r2scan_rvv10_gap_without_spin_orbit_coupling_eV": 8.14, "spin_orbit_coupling_included": false, "bare_ionisation_energy_eV": 11.53, "bare_electron_affinity_eV": 1.89}, "fit": "6 cells of MgF₂(100) on 5 of LaOBr(001), with [010] along [120], in 85.8 Å² and 234 atoms; the film is strained by +2.0% and +1.0% in the plane and −1.5% along its normal", "values": {"valence_offset_eV": -3.47, "conduction_offset_eV": 1.13, "work_of_separation_J_per_m2": 0.14, "shortest_distance_across_A": 2.95, "interface_dipole_eV": 0.4, "alignment": "straddling (type I), with the lower conduction edge in LaOBr and the higher valence edge in LaOBr"}, "standard_errors": {}, "definitions": {"valence_offset_eV": "The film's valence edge less the substrate's.", "conduction_offset_eV": "The film's conduction edge less the substrate's.", "work_of_separation_J_per_m2": "The energy to part the interface into two relaxed slabs, with the film still strained.", "shortest_distance_across_A": "The shortest distance between an atom of the substrate and one of the film.", "interface_dipole_eV": "How far joining raises the film's levels against the substrate's, from where a common vacuum level puts them."}, "search": ["the learned potential PET-MAD, with D3's dispersion, relaxed 32 placings, and has a work of separation of 0.20 J/m² for this one", "LaOBr ends, before relaxing and in one cell of its face, in Br, La at 1.5 Å, O₂ at 2.7 Å", "MgF₂ ends, before relaxing and in one cell of its face, in F, Mg at 0.9 Å, F at 1.8 Å, F at 2.3 Å"], "other_endings": [], "bonding": "shortest distance across 2.95 Å (F–Br, the film's atom first); contacts within 1.17 times their covalent radii and 0.7 Å of both atoms' shortest: none", "structure": {"cell_A": [[4.143, 8.287, 0.0], [-8.287, 4.143, 0.0], [0.0, 0.0, 53.76]], "symbols": "Br La O O La Br Br La O O La Br Br La O O La Br Br La O O La Br Br La O O La Br Br La O O La Br Br La O O La Br Br La O O La Br Br La O O La Br Br La O O La Br Br La O O La Br Br La O O La Br Br La O O La Br Br La O O La Br Br La O O La Br F Mg F F Mg F F Mg F F Mg F F Mg F F Mg F F Mg F F Mg F F Mg F F Mg F F Mg F F Mg F F Mg F F Mg F F Mg F F Mg F F Mg F F Mg F F Mg F F Mg F F Mg F F Mg F F Mg F F Mg F F Mg F F Mg F F Mg F F Mg F F Mg F F Mg F F Mg F F Mg F F Mg F F Mg F F Mg F F Mg F F Mg F F Mg F F Mg F F Mg F F Mg F F Mg F F Mg F F Mg F F Mg F F Mg F F Mg F F Mg F", "substrate_atoms": 90, "positions_from_the_learned_potential_A": [[-2.07, 4.15, 6.56], [-4.14, 6.22, 8.15], [-4.14, 4.15, 9.35], [-2.07, 6.22, 9.35], [-2.07, 4.15, 10.55], [-4.14, 6.21, 12.04], [-2.07, 4.14, 14.07], [-4.14, 6.21, 15.56], [-4.14, 4.14, 16.75], [-2.07, 6.21, 16.75], [-2.07, 4.14, 17.95], [-4.14, 6.21, 19.44], [-2.07, 4.14, 21.47], [-4.13, 6.21, 22.98], [-4.13, 4.15, 24.18], [-2.05, 6.21, 24.17], [-2.06, 4.14, 25.39], [-4.09, 6.31, 26.85], [-2.07, 8.29, 6.56], [-4.14, 10.36, 8.15], [-4.14, 8.29, 9.35], [-2.07, 10.36, 9.35], [-2.07, 8.29, 10.55], [-4.14, 10.36, 12.04], [-2.07, 8.29, 14.07], [-4.14, 10.36, 15.56], [-4.14, 8.29, 16.75], [-2.07, 10.36, 16.75], [-2.07, 8.29, 17.95], [-4.14, 10.36, 19.44], [-2.07, 8.29, 21.47], [-4.15, 10.35, 22.97], [-4.14, 8.28, 24.14], [-2.05, 10.36, 24.15], [-2.06, 8.3, 25.36], [-4.12, 10.31, 26.78], [-6.22, 4.15, 6.56], [0.0, 2.07, 8.15], [-8.28, 4.15, 9.35], [-6.21, 6.22, 9.35], [-6.21, 4.15, 10.55], [-0.0, 2.07, 12.04], [-6.21, 4.14, 14.07], [-0.0, 2.07, 15.56], [0.0, 0.0, 16.75], [-6.21, 6.21, 16.75], [-6.21, 4.14, 17.95], [-0.0, 2.07, 19.44], [-6.21, 4.14, 21.47], [-0.01, 2.07, 22.98], [4.14, 8.28, 24.15], [-6.22, 6.21, 24.17], [-6.22, 4.14, 25.35], [-0.1, 1.91, 26.93], [2.07, 4.15, 6.56], [0.0, 6.22, 8.15], [0.01, 4.15, 9.35], [2.08, 6.22, 9.35], [2.07, 4.15, 10.55], [-0.0, 6.21, 12.04], [2.07, 4.14, 14.07], [-0.0, 6.21, 15.56], [-0.0, 4.14, 16.75], [2.07, 6.21, 16.75], [2.07, 4.14, 17.95], [-0.0, 6.21, 19.44], [2.07, 4.14, 21.47], [-0.0, 6.21, 22.98], [-0.0, 4.13, 24.19], [2.06, 6.2, 24.16], [2.07, 4.14, 25.36], [0.04, 6.19, 26.98], [2.07, 8.29, 6.56], [-4.14, 2.07, 8.15], [0.01, 8.29, 9.35], [-2.07, 2.07, 9.35], [2.07, 8.29, 10.55], [-4.14, 2.07, 12.04], [2.07, 8.29, 14.07], [-4.14, 2.07, 15.56], [-0.0, 8.29, 16.75], [-2.07, 2.07, 16.75], [2.07, 8.29, 17.95], [-4.14, 2.07, 19.44], [2.07, 8.29, 21.47], [-4.13, 2.08, 22.97], [0.01, 8.29, 24.19], [-2.08, 2.07, 24.18], [2.07, 8.27, 25.38], [-4.18, 2.19, 26.99], [-4.75, 8.48, 47.2], [-3.1, 8.31, 46.23], [-4.01, 9.96, 45.38], [-3.69, 7.14, 44.8], [-5.49, 6.99, 43.92], [-2.45, 9.62, 43.03], [-4.87, 8.24, 42.53], [-3.08, 8.37, 41.64], [-4.05, 9.87, 40.75], [-3.7, 7.11, 40.27], [-5.49, 6.99, 39.38], [-2.45, 9.63, 38.49], [-4.87, 8.25, 38.01], [-3.08, 8.37, 37.12], [-4.05, 9.87, 36.23], [-3.7, 7.11, 35.75], [-5.49, 6.99, 34.86], [-2.45, 9.62, 33.96], [-4.85, 8.22, 33.45], [-3.06, 8.37, 32.57], [-4.06, 9.89, 31.7], [-3.62, 7.23, 31.04], [-5.5, 6.95, 30.33], [-2.36, 9.79, 29.32], [-6.82, 4.34, 47.2], [-5.18, 4.17, 46.23], [-6.08, 5.81, 45.38], [-5.76, 2.99, 44.8], [-3.42, 11.13, 43.92], [-4.53, 5.47, 43.03], [-6.94, 4.1, 42.53], [-5.15, 4.23, 41.64], [-6.12, 5.73, 40.75], [-5.78, 2.97, 40.27], [-3.42, 11.13, 39.38], [-4.52, 5.49, 38.49], [-6.94, 4.1, 38.01], [-5.15, 4.23, 37.12], [-6.12, 5.73, 36.23], [-5.78, 2.97, 35.75], [-3.42, 11.13, 34.86], [-4.52, 5.48, 33.96], [-6.95, 4.08, 33.45], [-5.15, 4.22, 32.57], [-6.13, 5.78, 31.73], [-5.74, 3.05, 31.09], [-3.46, 11.06, 30.29], [-4.55, 5.47, 29.57], [-1.98, 7.1, 47.2], [-0.34, 6.93, 46.23], [-1.25, 8.58, 45.38], [-0.93, 5.76, 44.8], [-2.73, 5.61, 43.92], [0.31, 8.23, 43.03], [-2.11, 6.86, 42.53], [-0.31, 6.99, 41.64], [-1.29, 8.49, 40.75], [-0.94, 5.73, 40.27], [-2.73, 5.61, 39.38], [0.31, 8.25, 38.49], [-2.1, 6.87, 38.01], [-0.31, 6.99, 37.12], [-1.29, 8.49, 36.23], [-0.94, 5.73, 35.75], [-2.73, 5.61, 34.86], [0.31, 8.24, 33.96], [-2.12, 6.84, 33.43], [-0.32, 6.99, 32.58], [-1.26, 8.52, 31.69], [-0.91, 5.81, 31.1], [-2.78, 5.51, 30.29], [0.45, 8.43, 29.33], [-4.06, 2.96, 47.2], [-2.41, 2.79, 46.23], [-3.32, 4.43, 45.38], [-3.0, 1.61, 44.8], [-0.66, 9.75, 43.92], [-1.76, 4.09, 43.03], [-4.18, 2.72, 42.53], [-2.39, 2.85, 41.64], [-3.36, 4.35, 40.75], [-3.01, 1.59, 40.27], [-0.66, 9.75, 39.38], [-1.76, 4.1, 38.49], [-4.18, 2.72, 38.01], [-2.39, 2.85, 37.12], [-3.36, 4.35, 36.23], [-3.01, 1.59, 35.75], [-0.66, 9.75, 34.86], [-1.75, 4.09, 33.96], [-4.18, 2.7, 33.45], [-2.38, 2.84, 32.58], [-3.32, 4.37, 31.74], [-2.97, 1.69, 31.1], [-0.68, 9.7, 30.24], [-1.65, 4.35, 29.24], [0.78, 5.72, 47.2], [2.42, 5.55, 46.23], [1.52, 7.2, 45.38], [1.83, 4.38, 44.8], [0.03, 4.23, 43.92], [3.07, 6.85, 43.03], [0.66, 5.48, 42.53], [2.45, 5.61, 41.64], [1.47, 7.11, 40.75], [1.82, 4.35, 40.27], [0.03, 4.23, 39.38], [3.07, 6.87, 38.49], [0.66, 5.49, 38.01], [2.45, 5.61, 37.12], [1.47, 7.11, 36.23], [1.82, 4.35, 35.75], [0.03, 4.23, 34.86], [3.08, 6.86, 33.97], [0.64, 5.48, 33.47], [2.44, 5.6, 32.62], [1.49, 7.13, 31.72], [1.83, 4.4, 31.22], [0.03, 4.23, 30.23], [3.16, 7.12, 29.35], [-1.29, 1.58, 47.2], [0.35, 1.41, 46.23], [-0.56, 3.05, 45.38], [-0.24, 0.23, 44.8], [2.1, 8.37, 43.92], [1.0, 2.71, 43.03], [-1.42, 1.33, 42.53], [0.38, 1.46, 41.64], [-0.6, 2.97, 40.75], [-0.25, 0.21, 40.27], [2.1, 8.37, 39.38], [1.0, 2.72, 38.49], [-1.41, 1.34, 38.01], [0.38, 1.46, 37.12], [-0.6, 2.97, 36.23], [-0.25, 0.21, 35.75], [2.1, 8.37, 34.86], [1.0, 2.73, 33.96], [-1.42, 1.33, 33.44], [0.37, 1.47, 32.59], [-0.58, 2.98, 31.63], [-0.19, 0.3, 31.12], [2.07, 8.33, 30.33], [1.33, 3.26, 29.17]], "relaxed_positions_A": [[-2.07, 4.15, 6.56], [-4.14, 6.22, 8.15], [-4.14, 4.15, 9.35], [-2.07, 6.22, 9.35], [-2.07, 4.15, 10.55], [-4.14, 6.21, 12.04], [-2.07, 4.14, 14.07], [-4.14, 6.21, 15.56], [-4.14, 4.14, 16.75], [-2.07, 6.21, 16.75], [-2.07, 4.14, 17.95], [-4.14, 6.21, 19.44], [-2.07, 4.14, 21.47], [-4.14, 6.21, 22.95], [-4.14, 4.14, 24.16], [-2.06, 6.21, 24.15], [-2.07, 4.14, 25.36], [-4.1, 6.31, 26.85], [-2.07, 8.29, 6.56], [-4.14, 10.36, 8.15], [-4.14, 8.29, 9.35], [-2.07, 10.36, 9.35], [-2.07, 8.29, 10.55], [-4.14, 10.36, 12.04], [-2.07, 8.29, 14.07], [-4.14, 10.36, 15.56], [-4.14, 8.29, 16.75], [-2.07, 10.36, 16.75], [-2.07, 8.29, 17.95], [-4.14, 10.36, 19.44], [-2.07, 8.29, 21.47], [-4.15, 10.35, 22.94], [-4.14, 8.28, 24.12], [-2.06, 10.36, 24.13], [-2.07, 8.29, 25.32], [-4.12, 10.33, 26.78], [-6.22, 4.15, 6.56], [0.0, 2.07, 8.15], [-8.28, 4.15, 9.35], [-6.21, 6.22, 9.35], [-6.21, 4.15, 10.55], [0.0, 2.07, 12.04], [-6.21, 4.14, 14.07], [0.0, 2.07, 15.56], [0.0, 0.0, 16.75], [-6.21, 6.21, 16.75], [-6.21, 4.14, 17.95], [0.0, 2.07, 19.44], [-6.21, 4.14, 21.47], [-0.01, 2.07, 22.95], [4.14, 8.28, 24.12], [-6.22, 6.21, 24.15], [-6.22, 4.14, 25.31], [-0.09, 1.93, 26.9], [2.07, 4.15, 6.56], [0.0, 6.22, 8.15], [0.01, 4.15, 9.35], [2.08, 6.22, 9.35], [2.07, 4.15, 10.55], [0.0, 6.21, 12.04], [2.07, 4.14, 14.07], [0.0, 6.21, 15.56], [0.0, 4.14, 16.75], [2.07, 6.21, 16.75], [2.07, 4.14, 17.95], [0.0, 6.21, 19.44], [2.07, 4.14, 21.47], [-0.01, 6.21, 22.95], [-0.01, 4.13, 24.16], [2.06, 6.2, 24.13], [2.07, 4.14, 25.33], [0.03, 6.17, 26.96], [2.07, 8.29, 6.56], [-4.14, 2.07, 8.15], [0.01, 8.29, 9.35], [-2.07, 2.07, 9.35], [2.07, 8.29, 10.55], [-4.14, 2.07, 12.04], [2.07, 8.29, 14.07], [-4.14, 2.07, 15.56], [0.0, 8.29, 16.75], [-2.07, 2.07, 16.75], [2.07, 8.29, 17.95], [-4.14, 2.07, 19.44], [2.07, 8.29, 21.47], [-4.14, 2.07, 22.94], [0.0, 8.29, 24.16], [-2.08, 2.07, 24.15], [2.07, 8.27, 25.33], [-4.17, 2.17, 26.98], [-4.74, 8.49, 47.23], [-3.1, 8.32, 46.26], [-4.0, 9.97, 45.41], [-3.69, 7.15, 44.83], [-5.49, 7.0, 43.95], [-2.45, 9.63, 43.07], [-4.86, 8.25, 42.56], [-3.07, 8.38, 41.67], [-4.05, 9.88, 40.78], [-3.7, 7.12, 40.3], [-5.49, 7.0, 39.41], [-2.44, 9.64, 38.52], [-4.86, 8.26, 38.04], [-3.07, 8.38, 37.15], [-4.05, 9.88, 36.26], [-3.7, 7.12, 35.78], [-5.49, 7.0, 34.89], [-2.45, 9.63, 34.01], [-4.85, 8.23, 33.49], [-3.06, 8.39, 32.59], [-4.04, 9.92, 31.77], [-3.62, 7.25, 31.08], [-5.5, 6.96, 30.36], [-2.38, 9.77, 29.41], [-6.81, 4.35, 47.23], [-5.17, 4.18, 46.26], [-6.08, 5.83, 45.41], [-5.76, 3.01, 44.83], [-3.42, 11.14, 43.95], [-4.52, 5.48, 43.07], [-6.93, 4.11, 42.56], [-5.14, 4.24, 41.67], [-6.12, 5.74, 40.78], [-5.77, 2.98, 40.3], [-3.42, 11.14, 39.41], [-4.52, 5.5, 38.52], [-6.93, 4.12, 38.04], [-5.14, 4.24, 37.15], [-6.12, 5.74, 36.26], [-5.77, 2.98, 35.78], [-3.42, 11.14, 34.89], [-4.52, 5.48, 34.01], [-6.94, 4.1, 33.49], [-5.14, 4.24, 32.59], [-6.12, 5.81, 31.79], [-5.74, 3.07, 31.13], [-3.46, 11.07, 30.32], [-4.55, 5.46, 29.64], [-1.98, 7.11, 47.23], [-0.34, 6.94, 46.26], [-1.24, 8.59, 45.41], [-0.92, 5.77, 44.83], [-2.73, 5.62, 43.95], [0.31, 8.25, 43.07], [-2.1, 6.87, 42.56], [-0.31, 7.0, 41.67], [-1.28, 8.5, 40.78], [-0.94, 5.74, 40.3], [-2.73, 5.62, 39.41], [0.32, 8.26, 38.52], [-2.1, 6.88, 38.04], [-0.31, 7.0, 37.15], [-1.28, 8.5, 36.26], [-0.94, 5.74, 35.78], [-2.73, 5.62, 34.89], [0.31, 8.25, 34.01], [-2.11, 6.86, 33.47], [-0.31, 7.01, 32.61], [-1.25, 8.55, 31.75], [-0.9, 5.83, 31.13], [-2.77, 5.53, 30.32], [0.42, 8.39, 29.43], [-4.05, 2.97, 47.23], [-2.41, 2.8, 46.26], [-3.31, 4.45, 45.41], [-3.0, 1.63, 44.83], [-0.65, 9.76, 43.95], [-1.76, 4.1, 43.07], [-4.17, 2.73, 42.56], [-2.38, 2.86, 41.67], [-3.35, 4.36, 40.78], [-3.01, 1.6, 40.3], [-0.66, 9.76, 39.41], [-1.75, 4.12, 38.52], [-4.17, 2.74, 38.04], [-2.38, 2.86, 37.15], [-3.35, 4.36, 36.26], [-3.01, 1.6, 35.78], [-0.66, 9.76, 34.89], [-1.75, 4.1, 34.01], [-4.18, 2.72, 33.48], [-2.37, 2.86, 32.61], [-3.3, 4.4, 31.8], [-2.96, 1.72, 31.13], [-0.68, 9.71, 30.28], [-1.66, 4.32, 29.32], [0.78, 5.73, 47.23], [2.42, 5.56, 46.26], [1.52, 7.21, 45.41], [1.84, 4.39, 44.83], [0.04, 4.24, 43.95], [3.08, 6.87, 43.07], [0.66, 5.49, 42.56], [2.45, 5.62, 41.67], [1.48, 7.12, 40.78], [1.82, 4.36, 40.3], [0.04, 4.24, 39.41], [3.08, 6.88, 38.52], [0.66, 5.5, 38.04], [2.45, 5.62, 37.15], [1.48, 7.12, 36.26], [1.82, 4.36, 35.78], [0.04, 4.24, 34.89], [3.08, 6.87, 34.02], [0.65, 5.49, 33.51], [2.45, 5.62, 32.64], [1.5, 7.17, 31.8], [1.85, 4.44, 31.24], [0.03, 4.23, 30.26], [3.12, 7.06, 29.45], [-1.29, 1.59, 47.23], [0.35, 1.42, 46.26], [-0.55, 3.06, 45.41], [-0.23, 0.24, 44.83], [2.11, 8.38, 43.95], [1.0, 2.72, 43.07], [-1.41, 1.35, 42.56], [0.38, 1.48, 41.67], [-0.59, 2.98, 40.78], [-0.25, 0.22, 40.3], [2.11, 8.38, 39.41], [1.01, 2.74, 38.52], [-1.41, 1.35, 38.04], [0.38, 1.48, 37.15], [-0.59, 2.98, 36.26], [-0.25, 0.22, 35.78], [2.11, 8.38, 34.89], [1.0, 2.73, 34.01], [-1.41, 1.34, 33.48], [0.38, 1.49, 32.61], [-0.57, 3.01, 31.69], [-0.18, 0.33, 31.14], [2.07, 8.34, 30.37], [1.28, 3.18, 29.26]], "largest_force_eV_per_A": 0.063}, "run_times": ["structure search with the learned potential PET-MAD and D3 (234 atoms): 305 s on 16 vCPUs (Intel Xeon).", "r²SCAN+rVV10 potentials and edges of a bulk crystal in our DFT code, 2 runs (6 atoms): 3 to 14 s each on 16 vCPUs (AMD EPYC, Intel Xeon).", "HSE06 band edges of a bulk crystal in our DFT code, 2 runs (6 atoms): 5 to 6 s each on 16 vCPUs (AMD EPYC, Intel Xeon).", "r²SCAN+rVV10 relaxation of a slab in our DFT code, 3 runs (90 to 234 atoms): 66 to 515 s each on 16 vCPUs (AMD EPYC).", "r²SCAN+rVV10 single point of a slab in our DFT code, 3 runs (90 to 234 atoms): 27 to 140 s each on 16 vCPUs (AMD EPYC)."]}